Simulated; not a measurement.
{"formula": "Ra2GdAg5S6", "space_group": "C2/m", "property": "effective masses", "method": {"name": "r²SCAN without spin–orbit coupling or phonons, as the bare bands' conductivity masses, averaged over each edge's carriers at 300 K", "program": "The DFT code and BoltzTraP2 26.3.1", "known_error": "We have no test on magnets, whose masses depend strongly on the functional."}, "notes": ["A carrier's mass is the harmonic mean over directions.", "The distance to the next band is the least at one k-point, among the states within 0.1 eV of the edge.", "The moments are held in their order, which a real crystal may have lost at 300 K. Another order, even of nearly the same energy, can halve or double a heavy mass.", "The remaining notes are on the crystal's structure and ground state.", "Nearly all the compounds of Ra from which the hull is built are copies of like elements' compounds, so a missing competing phase is likelier than usual.", "The gap in r²SCAN is typically 20 to 30% too narrow, by our tests.", "r²SCAN can choose the wrong magnetic order, or give one to a crystal that really has none."], "structure": {"cell": {"a": 14.159, "b": 4.266, "c": 11.206, "beta": 94.17}, "sites": [["Ag", "2a", 0, 0, 0], ["Ag", "4i", 0.0219, 0, 0.2528], ["Ag", "4i", 0.3614, 0, 0.0412], ["Ra", "4i", 0.2514, 0, 0.7091], ["Gd", "2d", 0, 0.5, 0.5], ["S", "4i", 0.1244, 0, 0.4524], ["S", "4i", 0.1582, 0, 0.0927], ["S", "4i", 0.4193, 0, 0.2641]], "relaxed_in": "r²SCAN", "starting_structure": "a guess, made by putting other elements into another crystal's structure, with its cell estimated from like compounds, by learned potentials and a fit to DFT's volumes"}, "values": {"electron_mass_mₑ": 0.65, "electron_masses_by_direction_mₑ": {"along b": 0.47, "at 2° from the normal to the bc plane": 0.65, "at 2° from c": 1.1}, "electron_density_of_states_mass_mₑ": 0.94, "effective_density_of_conduction_states_at_300_K_per_cm3": 2.3e+19, "distance_to_the_next_conduction_band_of_its_spin_eV": 0.24, "hole_mass_mₑ": 1.0, "hole_masses_by_direction_mₑ": {"along b": 0.51, "at 19° from c": 1.6, "at 19° from the normal to the bc plane": 2.4}, "hole_density_of_states_mass_mₑ": 1.1, "effective_density_of_valence_states_at_300_K_per_cm3": 2.9e+19, "distance_to_the_next_valence_band_of_its_spin_eV": 0.27}, "ground_state": {"method": "r²SCAN", "program": "dft", "energy_above_hull_meV_per_atom": 0, "magnetic_order": "antiferromagnetic"}, "notes_on_the_results": {"notes": ["The magnetic cell is twice as large as the crystal's primitive cell. That folds the bands, so the next band can be the same one, brought from another wavevector."]}, "run_times": {"this_property": ["r²SCAN single point with band energies, 10 runs (28 atoms, 72 k-points, spin-polarised): from 6.9 min (bands at 42 k-points) to 16 min (bands at 133 k-points) on 16 vCPUs (Intel Xeon), summing to 1.9 h.", "BoltzTraP2, band interpolation and Boltzmann transport (28 atoms, 26 bands, 726 irreducible k-points): 44 s on 4 vCPUs (AMD EPYC).", "Together these used 31 vCPU-hours."]}}